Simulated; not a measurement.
{"series": "Thermal ALD on tetragonal MoSi₂(110) with SiH3Cl", "what_changes": "the metal's precursor", "about": "These values are gathered from the members' own records, and the series may have further members that aren't given here. A pair of members is compared in the methods that have both. The methods disagree on it if two put it in opposite orders, each by more than any stated margin, and it's otherwise too close to tell if one is within that margin. Signs are counted likewise. A percentage is null where the mean size is within the margin. Agreement between methods doesn't show that they're right.", "quantities": [{"quantity": "the lowest temperature at which the film grows, limited or not, in K", "methods_and_checks": ["Our own mean-field simulations of thermal ALD on one face of the film, every 25 °C from 50 to 650 °C, with rate constants from plane-wave DFT: rev-vdW-DF2's structures and vibrations, and each functional's single points. The model has only the film's own surface and buries free carbon only where a quantity says so, so it can miss the decomposition that ends a real window. It assumes that by-products never return, so that an uphill cycle can run, that a dose of Si or B limits itself, and that just one layer of a compound film can react in a cycle, and mixes freely. It also assumes that H and a co-reactant's own species don't crowd the precursor's, though in DFT's layers they do. Many windows rest on that, so a note gives rev-vdW-DF2's value with shared crowding where it differs. Each cycle has its own list of steps, whose choice can change a carbon-bearing precursor's growth hundreds of times, and decide whether there is any. A full layer can jam, since a step's products need their whole size in it, which can give a false lack of growth. Growth counts as the film's where it's near its composition, the precursor doesn't go on depositing with its residues, and no one foreign solid stays favoured, with over one atom a nm² of its foreign elements on the face, through all the doses (in unlimited growth, the precursor's) of the last cycle, or of most of the last ones where they swing. One usually is after some dose, so a real film may be impure. Growth doesn't count as self-limited where a longer dose of the precursor, or of a co-reactant with Al or Zn, was found to raise the deposit steeply, to several layers. All four functionals put every checked deposition from a halide, a carbonyl or RuO4 too far uphill, by about half of its enthalpy's mean size, so a lack of growth, or etching, may be false even where they agree. This model missed our pass mark against published processes (70% of each outcome right, and temperatures within 50 K, better than guessing their median and 75% in order). So did an earlier version, whose cases guided its changes. It ran at its own doses, on flat faces, and is fitted to no case, but wasn't built blind to any. Growth counted, self-limited or not, at any temperature that the paper tried, unless one foreign solid stayed favoured. The figures are rev-vdW-DF2's. Its new cases are too few for a pass. Of 6 processes that grew the metal, it grew it in 3, but all of those are just old cases with one more dose. In 6 that grew an oxide or a nitride, it grew no metal, but nothing else either. For 7 precursors, its temperatures of decomposition were a mean 219 K from the published ones (42% of the absolute temperature; +162 K with its sign), or 120 K (23%; +40 K) if their carbon can become graphite, against 85 K for guessing their median. Many of the published ones are only upper bounds, and one is disputed. On the old cases, which are no test of the changes, it grew the metal in 19 of the 24 that did (RPBE in 4, and rev-vdW-DF2 in 2 if every adsorbate crowds every other), and wrongly in 3 of the 11 that didn't. It was off by 78 K (16%; +58 K) in 18 lowest reported temperatures of growth, against 47 K for guessing, and by 267 K (50%; +255 K) in 8 of decomposition, or 126 K (24%; +37 K) with graphite, against 86 K. Temperatures outside 50 to 650 °C count as those ends, and without graphite 9 of the 15 precursors didn't decompose below 650 °C. Most of the processes that grew the metal burn the ligands of Ru, Rh or Ir, and none confirms the model's growth from a chloride, or of a silicide or an aluminide. The model also missed our pass mark on published processes for Co, Cu, Ni, Pt, W and four nitrides, with no silicide or aluminide among them. They were listed beforehand, but the model was then changed after runs on closely related cycles, and a few weren't calculated. In rev-vdW-DF2 it grew the metal in 13 of 15 that did (7 if every adsorbate crowds every other, and 4 in RPBE), though two of those were only a Cu precursor's own decomposition. The count stayed at 13 until more of nitrogen's steps were added, which made it 14, but that came after these results had been seen, so the gain is no test. It grew the metal in just 2 of 12 more that had been set aside as poorer tests. It grew a conducting nitride in 2 of 10 that did, and only from 450 °C. Of 28 that gave an oxide, another nitride or nothing, it wrongly grew the conductor in 11 (4 with that crowding), and nothing in 14. With O₂ or O₃ as the only co-reactant, all 12 processes of Co, Cu, Ni and W really gave oxides, but it gave the metal in 7. It was off by a mean 122 K (23% of the absolute temperature; +89 K with its sign) in 11 lowest reported temperatures of growth, most of all on the nitrides, against 79 K for guessing their median. In 11 temperatures of decomposition, many only bounds and none on Cu or Ni, it was off by 264 K (51%; +264 K), or 135 K (26%; +84 K) with graphite, against 66 K. Those figures count as 650 °C the 2 that didn't grow below that, and the 7 that didn't decompose (1 with graphite)."], "members": [{"member": "Mo((CH3)3CN)2(N(CH3)2)2", "note": "None up to 923 K in rev-vdW-DF2, r²SCAN+rVV10, optB88-vdW and RPBE. Any metal from the precursor by itself grows at this compound face's rates, though it would soon cover the face, so such growth may be false. The precursor's carbon has no sink in the model's main runs, so any that stays shuts the face, and limits the growth by assumption. A lack of deposition by the precursor alone, or a window's upper end, is therefore no sign that it's stable. In the other limit, if its carbon can also become graphite with no barrier, which may be too easy, the precursor alone first goes on depositing at 400 °C in rev-vdW-DF2. Near or below the simulated amounts of N*, DFT's layers rebuild the face or react, so their saturation is unsure, and a real face may go on reacting."}, {"member": "Mo(C6H6)2", "note": "None up to 923 K in rev-vdW-DF2, r²SCAN+rVV10, optB88-vdW and RPBE. The precursor's carbon has no sink in the model's main runs, so any that stays shuts the face, and limits the growth by assumption. A lack of deposition by the precursor alone, or a window's upper end, is therefore no sign that it's stable. In the other limit, if its carbon can also become graphite with no barrier, which may be too easy, the precursor alone first goes on depositing at 475 °C in rev-vdW-DF2."}, {"member": "Mo(CO)6", "note": "None up to 923 K in rev-vdW-DF2, r²SCAN+rVV10, optB88-vdW and RPBE. The cycles already deposit from 498 K in rev-vdW-DF2 (solid SiC), 523 K in r²SCAN+rVV10 (solid SiC) and 498 K in optB88-vdW (solid SiC), and only the favouring of that solid keeps this from counting. How much of it would form wasn't calculated. Any metal from the precursor by itself grows at this compound face's rates, though it would soon cover the face, so such growth may be false. The precursor's carbon has no sink in the model's main runs, so any that stays shuts the face, and limits the growth by assumption. A lack of deposition by the precursor alone, or a window's upper end, is therefore no sign that it's stable. In the other limit, if its carbon can also become graphite with no barrier, which may be too easy, the precursor alone first goes on depositing at 225 °C in rev-vdW-DF2. Growth counts as self-limited at 400 °C in r²SCAN+rVV10, though it's unlimited at a lower temperature. Only thresholds tell the two apart, so it may still rise in step with the dose. In rev-vdW-DF2 at 400 °C a dose converts or removes nearly all of the main solid in the one layer within reach, so with a deeper reach it might go on."}, {"member": "Mo(N(CH3)2)4", "note": "None up to 923 K in rev-vdW-DF2, r²SCAN+rVV10, optB88-vdW and RPBE. The cycles already deposit from 498 K in rev-vdW-DF2 (solid C), 523 K in r²SCAN+rVV10 (solid C) and 473 K in optB88-vdW (solid C), and only the favouring of that solid keeps this from counting. How much of it would form wasn't calculated. Any metal from the precursor by itself grows at this compound face's rates, though it would soon cover the face, so such growth may be false. The precursor's carbon has no sink in the model's main runs, so any that stays shuts the face, and limits the growth by assumption. A lack of deposition by the precursor alone, or a window's upper end, is therefore no sign that it's stable. In the other limit, if its carbon can also become graphite with no barrier, which may be too easy, the precursor alone first goes on depositing at 225 °C in rev-vdW-DF2. Only thresholds tell the two apart, so it may still rise in step with the dose."}, {"member": "Mo(PF3)6", "note": "None up to 923 K in rev-vdW-DF2, r²SCAN+rVV10, optB88-vdW and RPBE."}, {"member": "MoBr4", "note": "With shared crowding, none. Any metal from the precursor by itself grows at this compound face's rates, though it would soon cover the face, so such growth may be false. MoBr3 leaves as fast as its vapour pressure in the model allows at 400 and 500 °C in r²SCAN+rVV10. That rate is an upper bound, and the pressure can be several powers of ten off, so any etching, onset or end of growth there is unsure. Growth counts as self-limited at 500 and 550 to 575 °C in rev-vdW-DF2, though it's unlimited at a lower temperature. Only thresholds tell the two apart, so it may still rise in step with the dose.", "rev-vdW-DF2": 748.0, "r²SCAN+rVV10": 773.0, "optB88-vdW": 748.0, "RPBE": 498.0}, {"member": "MoCl4", "note": "With shared crowding, none. That rate is an upper bound, and the pressure can be several powers of ten off, so any etching, onset or end of growth there is unsure. In rev-vdW-DF2 at 275 to 400 °C a dose converts or removes nearly all of the main solid in the one layer within reach, so with a deeper reach it might go on.", "rev-vdW-DF2": 498.0, "r²SCAN+rVV10": 573.0, "optB88-vdW": 498.0, "RPBE": 448.0}, {"member": "MoCl5", "note": "None up to 923 K in RPBE. With shared crowding, 673 K. At 375 °C rev-vdW-DF2 favours solid MoCl2 after MoCl5, by 0.45 eV an atom. The model keeps such atoms on top, for another dose to remove, so a real film may be less pure, or that solid. MoCl4 leaves as fast as its vapour pressure in the model allows at 50 to 75 °C in optB88-vdW. That rate is an upper bound, and the pressure can be several powers of ten off, so any etching, onset or end of growth there is unsure. Up to 400 °C the film is etched as MoCl4 in only some functionals (375 to 400 °C in RPBE), so that may be their error.", "rev-vdW-DF2": 598.0, "r²SCAN+rVV10": 748.0, "optB88-vdW": 598.0}, {"member": "MoF5", "note": "Perhaps lower in optB88-vdW. With shared crowding, 373 K. Any metal from the precursor by itself grows at this compound face's rates, though it would soon cover the face, so such growth may be false. That rate is an upper bound, and the pressure can be several powers of ten off, so any etching, onset or end of growth there is unsure. In rev-vdW-DF2 at 175 to 400 °C a dose converts or removes nearly all of the main solid in the one layer within reach, so with a deeper reach it might go on.", "rev-vdW-DF2": 398.0, "r²SCAN+rVV10": 448.0, "optB88-vdW": 323.0, "RPBE": 398.0}, {"member": "MoF6", "note": "Perhaps lower in optB88-vdW. With shared crowding, 373 K. The model keeps such atoms on top, for another dose to remove, so a real film may be less pure, or that solid. That rate is an upper bound, and the pressure can be several powers of ten off, so any etching, onset or end of growth there is unsure. Such swings need the model's uniform layer, and may not be real. Near or below the simulated amounts of F*, DFT's layers rebuild the face or react, so their saturation is unsure, and a real face may go on reacting.", "rev-vdW-DF2": 348.0, "r²SCAN+rVV10": 523.0, "optB88-vdW": 323.0, "RPBE": 398.0}, {"member": "MoH2Cp2", "note": "None up to 923 K in rev-vdW-DF2, r²SCAN+rVV10, optB88-vdW and RPBE. As the precursor lands, a ligand already lets go of much of its hold on the metal, so its binding includes that, and its first barriers aren't those of the whole molecule. Whether a search finds such a form is partly chance, and can make similar precursors' binding differ by over 2 eV. The precursor's carbon has no sink in the model's main runs, so any that stays shuts the face, and limits the growth by assumption. A lack of deposition by the precursor alone, or a window's upper end, is therefore no sign that it's stable. In the other limit, if its carbon can also become graphite with no barrier, which may be too easy, the precursor alone first goes on depositing at 575 °C in rev-vdW-DF2."}, {"member": "MoI4", "note": "With shared crowding, none. Any metal from the precursor by itself grows at this compound face's rates, though it would soon cover the face, so such growth may be false. MoI3 leaves as fast as its vapour pressure in the model allows at 400 to 475 °C in rev-vdW-DF2; 425 to 575 °C in r²SCAN+rVV10; 425 to 500 °C in optB88-vdW. That rate is an upper bound, and the pressure can be several powers of ten off, so any etching, onset or end of growth there is unsure. In rev-vdW-DF2 MoI4's dose is over 10,000 times its vapour pressure at 50 to 75 °C, so it would probably just condense there. The model doesn't let it, so any growth there may be false.", "rev-vdW-DF2": 648.0, "r²SCAN+rVV10": 748.0, "optB88-vdW": 648.0, "RPBE": 523.0}, {"member": "MoO2Br2", "note": "None up to 923 K in rev-vdW-DF2, r²SCAN+rVV10 and optB88-vdW. With shared crowding, 923 K. The cycles already deposit from 873 K in rev-vdW-DF2 (solid SiO2), 873 K in optB88-vdW (solid SiO2) and 723 K in RPBE (solid SiO2), and only the favouring of that solid keeps this from counting. How much of it would form wasn't calculated. MoO2Br or SiO leaves as fast as its vapour pressure in the model allows at 550 to 650 °C in rev-vdW-DF2; 500 and 550 to 650 °C in optB88-vdW; 425 to 550 °C in RPBE. That rate is an upper bound, and the pressure can be several powers of ten off, so any etching, onset or end of growth there is unsure.", "RPBE": 773.0}, {"member": "MoO2Cl2", "note": "None up to 923 K in rev-vdW-DF2, r²SCAN+rVV10 and optB88-vdW. With shared crowding, 923 K. The cycles already deposit from 848 K in rev-vdW-DF2 (solid SiO2), 873 K in optB88-vdW (solid SiO2) and 723 K in RPBE (solid SiO2), and only the favouring of that solid keeps this from counting. How much of it would form wasn't calculated. SiO leaves as fast as its vapour pressure in the model allows at 550 to 650 °C in rev-vdW-DF2; 550 to 650 °C in optB88-vdW; 425 to 550 °C in RPBE. That rate is an upper bound, and the pressure can be several powers of ten off, so any etching, onset or end of growth there is unsure. At 400 °C in RPBE the cycles don't settle, but swing, and their mean is given. Such swings need the model's uniform layer, and may not be real.", "RPBE": 773.0}, {"member": "MoOCl4", "note": "None up to 923 K in RPBE. With shared crowding, 898 K. At 500 °C rev-vdW-DF2 favours solid MoO2 after MoOCl4, by 0.56 eV an atom; and SiO2 after SiH3Cl, by 1.36 eV an atom. The model keeps such atoms on top, for another dose to remove, so a real film may be less pure, or that solid. MoOCl3 or SiO leaves as fast as its vapour pressure in the model allows at 550 to 650 °C in rev-vdW-DF2; 50 and 550 to 650 °C in optB88-vdW; 425 to 525 °C in RPBE. That rate is an upper bound, and the pressure can be several powers of ten off, so any etching, onset or end of growth there is unsure.", "rev-vdW-DF2": 773.0, "r²SCAN+rVV10": 923.0, "optB88-vdW": 823.0}], "agreement": {"margin": 25.0, "all methods but RPBE": {"on_each_member's_sign": {"agree": 7, "disagree": 0}, "on_each_pair's_order": {"agree": 16, "disagree": 1, "too_close_to_tell": 4}}, "all methods": {"on_each_member's_sign": {"agree": 7, "disagree": 0}, "on_each_pair's_order": {"agree": 16, "disagree": 1, "too_close_to_tell": 4}}, "r²SCAN+rVV10 against rev-vdW-DF2": {"on_each_member's_sign": {"agree": 7, "disagree": 0}, "on_each_pair's_order": {"agree": 16, "disagree": 1, "too_close_to_tell": 4}, "mean_difference": 104.0, "mean_absolute_difference_as_percent_of_the_mean_size": 18.1, "mean_absolute_difference_in_changes_between_members_as_percent_of_their_mean_size": 34.1}, "optB88-vdW against rev-vdW-DF2": {"on_each_member's_sign": {"agree": 7, "disagree": 0}, "on_each_pair's_order": {"agree": 19, "disagree": 0, "too_close_to_tell": 2}, "mean_difference": -7.14, "mean_absolute_difference_as_percent_of_the_mean_size": 3.7, "mean_absolute_difference_in_changes_between_members_as_percent_of_their_mean_size": 20.0}, "RPBE against rev-vdW-DF2": {"on_each_member's_sign": {"agree": 5, "disagree": 0}, "on_each_pair's_order": {"agree": 8, "disagree": 0, "too_close_to_tell": 2}, "mean_difference": -75.0, "mean_absolute_difference_as_percent_of_the_mean_size": 18.0, "mean_absolute_difference_in_changes_between_members_as_percent_of_their_mean_size": 69.0}}}, {"quantity": "the lowest temperature at which the precursor by itself goes on depositing its metal, or a carbide, nitride, oxide or phosphide of it, in K", "methods_and_checks": ["Our own mean-field simulations of thermal ALD on one face of the film, every 25 °C from 50 to 650 °C, with rate constants from plane-wave DFT: rev-vdW-DF2's structures and vibrations, and each functional's single points. The model has only the film's own surface and buries free carbon only where a quantity says so, so it can miss the decomposition that ends a real window. It assumes that by-products never return, so that an uphill cycle can run, that a dose of Si or B limits itself, and that just one layer of a compound film can react in a cycle, and mixes freely. It also assumes that H and a co-reactant's own species don't crowd the precursor's, though in DFT's layers they do. Many windows rest on that, so a note gives rev-vdW-DF2's value with shared crowding where it differs. Each cycle has its own list of steps, whose choice can change a carbon-bearing precursor's growth hundreds of times, and decide whether there is any. A full layer can jam, since a step's products need their whole size in it, which can give a false lack of growth. Growth counts as the film's where it's near its composition, the precursor doesn't go on depositing with its residues, and no one foreign solid stays favoured, with over one atom a nm² of its foreign elements on the face, through all the doses (in unlimited growth, the precursor's) of the last cycle, or of most of the last ones where they swing. One usually is after some dose, so a real film may be impure. Growth doesn't count as self-limited where a longer dose of the precursor, or of a co-reactant with Al or Zn, was found to raise the deposit steeply, to several layers. All four functionals put every checked deposition from a halide, a carbonyl or RuO4 too far uphill, by about half of its enthalpy's mean size, so a lack of growth, or etching, may be false even where they agree. This model missed our pass mark against published processes (70% of each outcome right, and temperatures within 50 K, better than guessing their median and 75% in order). So did an earlier version, whose cases guided its changes. It ran at its own doses, on flat faces, and is fitted to no case, but wasn't built blind to any. Growth counted, self-limited or not, at any temperature that the paper tried, unless one foreign solid stayed favoured. The figures are rev-vdW-DF2's. Its new cases are too few for a pass. Of 6 processes that grew the metal, it grew it in 3, but all of those are just old cases with one more dose. In 6 that grew an oxide or a nitride, it grew no metal, but nothing else either. For 7 precursors, its temperatures of decomposition were a mean 219 K from the published ones (42% of the absolute temperature; +162 K with its sign), or 120 K (23%; +40 K) if their carbon can become graphite, against 85 K for guessing their median. Many of the published ones are only upper bounds, and one is disputed. On the old cases, which are no test of the changes, it grew the metal in 19 of the 24 that did (RPBE in 4, and rev-vdW-DF2 in 2 if every adsorbate crowds every other), and wrongly in 3 of the 11 that didn't. It was off by 78 K (16%; +58 K) in 18 lowest reported temperatures of growth, against 47 K for guessing, and by 267 K (50%; +255 K) in 8 of decomposition, or 126 K (24%; +37 K) with graphite, against 86 K. Temperatures outside 50 to 650 °C count as those ends, and without graphite 9 of the 15 precursors didn't decompose below 650 °C. Most of the processes that grew the metal burn the ligands of Ru, Rh or Ir, and none confirms the model's growth from a chloride, or of a silicide or an aluminide. The model also missed our pass mark on published processes for Co, Cu, Ni, Pt, W and four nitrides, with no silicide or aluminide among them. They were listed beforehand, but the model was then changed after runs on closely related cycles, and a few weren't calculated. In rev-vdW-DF2 it grew the metal in 13 of 15 that did (7 if every adsorbate crowds every other, and 4 in RPBE), though two of those were only a Cu precursor's own decomposition. The count stayed at 13 until more of nitrogen's steps were added, which made it 14, but that came after these results had been seen, so the gain is no test. It grew the metal in just 2 of 12 more that had been set aside as poorer tests. It grew a conducting nitride in 2 of 10 that did, and only from 450 °C. Of 28 that gave an oxide, another nitride or nothing, it wrongly grew the conductor in 11 (4 with that crowding), and nothing in 14. With O₂ or O₃ as the only co-reactant, all 12 processes of Co, Cu, Ni and W really gave oxides, but it gave the metal in 7. It was off by a mean 122 K (23% of the absolute temperature; +89 K with its sign) in 11 lowest reported temperatures of growth, most of all on the nitrides, against 79 K for guessing their median. In 11 temperatures of decomposition, many only bounds and none on Cu or Ni, it was off by 264 K (51%; +264 K), or 135 K (26%; +84 K) with graphite, against 66 K. Those figures count as 650 °C the 2 that didn't grow below that, and the 7 that didn't decompose (1 with graphite)."], "members": [{"member": "Mo((CH3)3CN)2(N(CH3)2)2", "note": "No temperature can be given in rev-vdW-DF2, r²SCAN+rVV10 and RPBE. With shared crowding, 923 K. Any metal from the precursor by itself grows at this compound face's rates, though it would soon cover the face, so such growth may be false. The precursor's carbon has no sink in the model's main runs, so any that stays shuts the face, and limits the growth by assumption. A lack of deposition by the precursor alone, or a window's upper end, is therefore no sign that it's stable. In the other limit, if its carbon can also become graphite with no barrier, which may be too easy, the precursor alone first goes on depositing at 400 °C in rev-vdW-DF2. Near or below the simulated amounts of N*, DFT's layers rebuild the face or react, so their saturation is unsure, and a real face may go on reacting.", "optB88-vdW": 898.0}, {"member": "Mo(C6H6)2", "note": "No temperature can be given in rev-vdW-DF2, r²SCAN+rVV10, optB88-vdW and RPBE. The precursor's carbon has no sink in the model's main runs, so any that stays shuts the face, and limits the growth by assumption. A lack of deposition by the precursor alone, or a window's upper end, is therefore no sign that it's stable. In the other limit, if its carbon can also become graphite with no barrier, which may be too easy, the precursor alone first goes on depositing at 475 °C in rev-vdW-DF2."}, {"member": "Mo(CO)6", "note": "No temperature can be given in RPBE. Any metal from the precursor by itself grows at this compound face's rates, though it would soon cover the face, so such growth may be false. The precursor's carbon has no sink in the model's main runs, so any that stays shuts the face, and limits the growth by assumption. A lack of deposition by the precursor alone, or a window's upper end, is therefore no sign that it's stable. In the other limit, if its carbon can also become graphite with no barrier, which may be too easy, the precursor alone first goes on depositing at 225 °C in rev-vdW-DF2.", "rev-vdW-DF2": 498.0, "r²SCAN+rVV10": 523.0, "optB88-vdW": 498.0}, {"member": "Mo(N(CH3)2)4", "note": "No temperature can be given in RPBE. Any metal from the precursor by itself grows at this compound face's rates, though it would soon cover the face, so such growth may be false. The precursor's carbon has no sink in the model's main runs, so any that stays shuts the face, and limits the growth by assumption. A lack of deposition by the precursor alone, or a window's upper end, is therefore no sign that it's stable. In the other limit, if its carbon can also become graphite with no barrier, which may be too easy, the precursor alone first goes on depositing at 225 °C in rev-vdW-DF2.", "rev-vdW-DF2": 498.0, "r²SCAN+rVV10": 523.0, "optB88-vdW": 473.0}, {"member": "Mo(PF3)6", "note": "None up to 923 K in rev-vdW-DF2, r²SCAN+rVV10, optB88-vdW and RPBE."}, {"member": "MoBr4", "note": "None up to 923 K in r²SCAN+rVV10. Any metal from the precursor by itself grows at this compound face's rates, though it would soon cover the face, so such growth may be false. MoBr3 leaves as fast as its vapour pressure in the model allows at 400 °C in r²SCAN+rVV10. That rate is an upper bound, and the pressure can be several powers of ten off, so any etching, onset or end of growth there is unsure.", "rev-vdW-DF2": 798.0, "optB88-vdW": 798.0, "RPBE": 648.0}, {"member": "MoCl4", "note": "None up to 923 K in rev-vdW-DF2, r²SCAN+rVV10, optB88-vdW and RPBE."}, {"member": "MoCl5", "note": "None up to 923 K in rev-vdW-DF2, r²SCAN+rVV10, optB88-vdW and RPBE."}, {"member": "MoF5", "note": "None up to 923 K in r²SCAN+rVV10 and RPBE. Any metal from the precursor by itself grows at this compound face's rates, though it would soon cover the face, so such growth may be false. That rate is an upper bound, and the pressure can be several powers of ten off, so any etching, onset or end of growth there is unsure.", "rev-vdW-DF2": 698.0, "optB88-vdW": 698.0}, {"member": "MoF6", "note": "None up to 923 K in rev-vdW-DF2, r²SCAN+rVV10, optB88-vdW and RPBE. Near or below the simulated amounts of F*, DFT's layers rebuild the face or react, so their saturation is unsure, and a real face may go on reacting."}, {"member": "MoH2Cp2", "note": "No temperature can be given in rev-vdW-DF2, r²SCAN+rVV10, optB88-vdW and RPBE. As the precursor lands, a ligand already lets go of much of its hold on the metal, so its binding includes that, and its first barriers aren't those of the whole molecule. Whether a search finds such a form is partly chance, and can make similar precursors' binding differ by over 2 eV. The precursor's carbon has no sink in the model's main runs, so any that stays shuts the face, and limits the growth by assumption. A lack of deposition by the precursor alone, or a window's upper end, is therefore no sign that it's stable. In the other limit, if its carbon can also become graphite with no barrier, which may be too easy, the precursor alone first goes on depositing at 575 °C in rev-vdW-DF2."}, {"member": "MoI4", "note": "Any metal from the precursor by itself grows at this compound face's rates, though it would soon cover the face, so such growth may be false. MoI3 leaves as fast as its vapour pressure in the model allows at 400 to 475 °C in rev-vdW-DF2; 425 to 575 °C in r²SCAN+rVV10; 425 to 500 °C in optB88-vdW. That rate is an upper bound, and the pressure can be several powers of ten off, so any etching, onset or end of growth there is unsure. In rev-vdW-DF2 MoI4's dose is over 10,000 times its vapour pressure at 50 to 75 °C, so it would probably just condense there. The model doesn't let it, so any growth there may be false.", "rev-vdW-DF2": 648.0, "r²SCAN+rVV10": 748.0, "optB88-vdW": 648.0, "RPBE": 573.0}, {"member": "MoO2Br2", "note": "None up to 923 K in rev-vdW-DF2, r²SCAN+rVV10, optB88-vdW and RPBE. MoO2Br or SiO leaves as fast as its vapour pressure in the model allows at 550 to 575 °C in rev-vdW-DF2; 500 and 575 °C in optB88-vdW; 425 °C in RPBE. That rate is an upper bound, and the pressure can be several powers of ten off, so any etching, onset or end of growth there is unsure."}, {"member": "MoO2Cl2", "note": "None up to 923 K in rev-vdW-DF2, r²SCAN+rVV10, optB88-vdW and RPBE. SiO leaves as fast as its vapour pressure in the model allows at 550 °C in rev-vdW-DF2; 425 °C in RPBE. That rate is an upper bound, and the pressure can be several powers of ten off, so any etching, onset or end of growth there is unsure."}, {"member": "MoOCl4", "note": "None up to 923 K in rev-vdW-DF2, r²SCAN+rVV10, optB88-vdW and RPBE."}], "agreement": {"margin": 25.0, "all methods but RPBE": {"on_each_member's_sign": {"agree": 5, "disagree": 0}, "on_each_pair's_order": {"agree": 9, "disagree": 0, "too_close_to_tell": 1}}, "all methods": {"on_each_member's_sign": {"agree": 5, "disagree": 0}, "on_each_pair's_order": {"agree": 9, "disagree": 0, "too_close_to_tell": 1}}, "rev-vdW-DF2 against optB88-vdW": {"on_each_member's_sign": {"agree": 5, "disagree": 0}, "on_each_pair's_order": {"agree": 9, "disagree": 0, "too_close_to_tell": 1}, "mean_difference": 5.0, "mean_absolute_difference_as_percent_of_the_mean_size": 0.8, "mean_absolute_difference_in_changes_between_members_as_percent_of_their_mean_size": 5.9}, "r²SCAN+rVV10 against optB88-vdW": {"on_each_member's_sign": {"agree": 3, "disagree": 0}, "on_each_pair's_order": {"agree": 2, "disagree": 0, "too_close_to_tell": 1}, "mean_difference": 58.3, "mean_absolute_difference_as_percent_of_the_mean_size": 10.8, "mean_absolute_difference_in_changes_between_members_as_percent_of_their_mean_size": 42.9}, "RPBE against optB88-vdW": {"on_each_member's_sign": {"agree": 2, "disagree": 0}, "on_each_pair's_order": {"agree": 1, "disagree": 0}, "mean_difference": -112.0, "mean_absolute_difference_as_percent_of_the_mean_size": 15.6, "mean_absolute_difference_in_changes_between_members_as_percent_of_their_mean_size": 50.0}}}, {"quantity": "the lowest temperature at which one dose of the precursor by itself leaves a C atom a nm² in broken ligands, in K", "methods_and_checks": ["Our own mean-field simulations of thermal ALD on one face of the film, every 25 °C from 50 to 650 °C, with rate constants from plane-wave DFT: rev-vdW-DF2's structures and vibrations, and each functional's single points. The model has only the film's own surface and buries free carbon only where a quantity says so, so it can miss the decomposition that ends a real window. It assumes that by-products never return, so that an uphill cycle can run, that a dose of Si or B limits itself, and that just one layer of a compound film can react in a cycle, and mixes freely. It also assumes that H and a co-reactant's own species don't crowd the precursor's, though in DFT's layers they do. Many windows rest on that, so a note gives rev-vdW-DF2's value with shared crowding where it differs. Each cycle has its own list of steps, whose choice can change a carbon-bearing precursor's growth hundreds of times, and decide whether there is any. A full layer can jam, since a step's products need their whole size in it, which can give a false lack of growth. Growth counts as the film's where it's near its composition, the precursor doesn't go on depositing with its residues, and no one foreign solid stays favoured, with over one atom a nm² of its foreign elements on the face, through all the doses (in unlimited growth, the precursor's) of the last cycle, or of most of the last ones where they swing. One usually is after some dose, so a real film may be impure. Growth doesn't count as self-limited where a longer dose of the precursor, or of a co-reactant with Al or Zn, was found to raise the deposit steeply, to several layers. All four functionals put every checked deposition from a halide, a carbonyl or RuO4 too far uphill, by about half of its enthalpy's mean size, so a lack of growth, or etching, may be false even where they agree. This model missed our pass mark against published processes (70% of each outcome right, and temperatures within 50 K, better than guessing their median and 75% in order). So did an earlier version, whose cases guided its changes. It ran at its own doses, on flat faces, and is fitted to no case, but wasn't built blind to any. Growth counted, self-limited or not, at any temperature that the paper tried, unless one foreign solid stayed favoured. The figures are rev-vdW-DF2's. Its new cases are too few for a pass. Of 6 processes that grew the metal, it grew it in 3, but all of those are just old cases with one more dose. In 6 that grew an oxide or a nitride, it grew no metal, but nothing else either. For 7 precursors, its temperatures of decomposition were a mean 219 K from the published ones (42% of the absolute temperature; +162 K with its sign), or 120 K (23%; +40 K) if their carbon can become graphite, against 85 K for guessing their median. Many of the published ones are only upper bounds, and one is disputed. On the old cases, which are no test of the changes, it grew the metal in 19 of the 24 that did (RPBE in 4, and rev-vdW-DF2 in 2 if every adsorbate crowds every other), and wrongly in 3 of the 11 that didn't. It was off by 78 K (16%; +58 K) in 18 lowest reported temperatures of growth, against 47 K for guessing, and by 267 K (50%; +255 K) in 8 of decomposition, or 126 K (24%; +37 K) with graphite, against 86 K. Temperatures outside 50 to 650 °C count as those ends, and without graphite 9 of the 15 precursors didn't decompose below 650 °C. Most of the processes that grew the metal burn the ligands of Ru, Rh or Ir, and none confirms the model's growth from a chloride, or of a silicide or an aluminide. The model also missed our pass mark on published processes for Co, Cu, Ni, Pt, W and four nitrides, with no silicide or aluminide among them. They were listed beforehand, but the model was then changed after runs on closely related cycles, and a few weren't calculated. In rev-vdW-DF2 it grew the metal in 13 of 15 that did (7 if every adsorbate crowds every other, and 4 in RPBE), though two of those were only a Cu precursor's own decomposition. The count stayed at 13 until more of nitrogen's steps were added, which made it 14, but that came after these results had been seen, so the gain is no test. It grew the metal in just 2 of 12 more that had been set aside as poorer tests. It grew a conducting nitride in 2 of 10 that did, and only from 450 °C. Of 28 that gave an oxide, another nitride or nothing, it wrongly grew the conductor in 11 (4 with that crowding), and nothing in 14. With O₂ or O₃ as the only co-reactant, all 12 processes of Co, Cu, Ni and W really gave oxides, but it gave the metal in 7. It was off by a mean 122 K (23% of the absolute temperature; +89 K with its sign) in 11 lowest reported temperatures of growth, most of all on the nitrides, against 79 K for guessing their median. In 11 temperatures of decomposition, many only bounds and none on Cu or Ni, it was off by 264 K (51%; +264 K), or 135 K (26%; +84 K) with graphite, against 66 K. Those figures count as 650 °C the 2 that didn't grow below that, and the 7 that didn't decompose (1 with graphite)."], "members": [{"member": "Mo((CH3)3CN)2(N(CH3)2)2", "note": "None up to 923 K in RPBE. Perhaps lower in rev-vdW-DF2, r²SCAN+rVV10 and optB88-vdW. Any metal from the precursor by itself grows at this compound face's rates, though it would soon cover the face, so such growth may be false. The precursor's carbon has no sink in the model's main runs, so any that stays shuts the face, and limits the growth by assumption. A lack of deposition by the precursor alone, or a window's upper end, is therefore no sign that it's stable. In the other limit, if its carbon can also become graphite with no barrier, which may be too easy, the precursor alone first goes on depositing at 400 °C in rev-vdW-DF2. Near or below the simulated amounts of N*, DFT's layers rebuild the face or react, so their saturation is unsure, and a real face may go on reacting.", "rev-vdW-DF2": 323.0, "r²SCAN+rVV10": 323.0, "optB88-vdW": 323.0}, {"member": "Mo(C6H6)2", "note": "None up to 923 K in RPBE. Perhaps lower in rev-vdW-DF2, r²SCAN+rVV10 and optB88-vdW. The precursor's carbon has no sink in the model's main runs, so any that stays shuts the face, and limits the growth by assumption. A lack of deposition by the precursor alone, or a window's upper end, is therefore no sign that it's stable. In the other limit, if its carbon can also become graphite with no barrier, which may be too easy, the precursor alone first goes on depositing at 475 °C in rev-vdW-DF2.", "rev-vdW-DF2": 323.0, "r²SCAN+rVV10": 323.0, "optB88-vdW": 323.0}, {"member": "Mo(CO)6", "note": "None up to 923 K in RPBE. Any metal from the precursor by itself grows at this compound face's rates, though it would soon cover the face, so such growth may be false. The precursor's carbon has no sink in the model's main runs, so any that stays shuts the face, and limits the growth by assumption. A lack of deposition by the precursor alone, or a window's upper end, is therefore no sign that it's stable. In the other limit, if its carbon can also become graphite with no barrier, which may be too easy, the precursor alone first goes on depositing at 225 °C in rev-vdW-DF2.", "rev-vdW-DF2": 748.0, "r²SCAN+rVV10": 748.0, "optB88-vdW": 748.0}, {"member": "Mo(N(CH3)2)4", "note": "None up to 923 K in RPBE. Perhaps lower in rev-vdW-DF2, r²SCAN+rVV10 and optB88-vdW. Any metal from the precursor by itself grows at this compound face's rates, though it would soon cover the face, so such growth may be false. The precursor's carbon has no sink in the model's main runs, so any that stays shuts the face, and limits the growth by assumption. A lack of deposition by the precursor alone, or a window's upper end, is therefore no sign that it's stable. In the other limit, if its carbon can also become graphite with no barrier, which may be too easy, the precursor alone first goes on depositing at 225 °C in rev-vdW-DF2.", "rev-vdW-DF2": 323.0, "r²SCAN+rVV10": 323.0, "optB88-vdW": 323.0}, {"member": "MoH2Cp2", "note": "Perhaps lower in rev-vdW-DF2, r²SCAN+rVV10, optB88-vdW and RPBE. As the precursor lands, a ligand already lets go of much of its hold on the metal, so its binding includes that, and its first barriers aren't those of the whole molecule. Whether a search finds such a form is partly chance, and can make similar precursors' binding differ by over 2 eV. The precursor's carbon has no sink in the model's main runs, so any that stays shuts the face, and limits the growth by assumption. A lack of deposition by the precursor alone, or a window's upper end, is therefore no sign that it's stable. In the other limit, if its carbon can also become graphite with no barrier, which may be too easy, the precursor alone first goes on depositing at 575 °C in rev-vdW-DF2.", "rev-vdW-DF2": 323.0, "r²SCAN+rVV10": 323.0, "optB88-vdW": 323.0, "RPBE": 323.0}], "agreement": {"margin": 25.0, "all methods but RPBE": {"on_each_member's_sign": {"agree": 5, "disagree": 0}, "on_each_pair's_order": {"agree": 4, "disagree": 0, "too_close_to_tell": 6}}, "all methods": {"on_each_member's_sign": {"agree": 5, "disagree": 0}, "on_each_pair's_order": {"agree": 4, "disagree": 0, "too_close_to_tell": 6}}, "r²SCAN+rVV10 against rev-vdW-DF2": {"on_each_member's_sign": {"agree": 5, "disagree": 0}, "on_each_pair's_order": {"agree": 4, "disagree": 0, "too_close_to_tell": 6}, "mean_difference": 0.0, "mean_absolute_difference_as_percent_of_the_mean_size": 0.0, "mean_absolute_difference_in_changes_between_members_as_percent_of_their_mean_size": 0.0}, "optB88-vdW against rev-vdW-DF2": {"on_each_member's_sign": {"agree": 5, "disagree": 0}, "on_each_pair's_order": {"agree": 4, "disagree": 0, "too_close_to_tell": 6}, "mean_difference": 0.0, "mean_absolute_difference_as_percent_of_the_mean_size": 0.0, "mean_absolute_difference_in_changes_between_members_as_percent_of_their_mean_size": 0.0}}}, {"quantity": "the lowest temperature at which the precursor by itself goes on depositing if its carbon can also become graphite with no barrier, in K", "methods_and_checks": ["Our own mean-field simulations of thermal ALD on one face of the film, every 25 °C from 50 to 650 °C, with rate constants from plane-wave DFT: rev-vdW-DF2's structures and vibrations, and each functional's single points. The model has only the film's own surface and buries free carbon only where a quantity says so, so it can miss the decomposition that ends a real window. It assumes that by-products never return, so that an uphill cycle can run, that a dose of Si or B limits itself, and that just one layer of a compound film can react in a cycle, and mixes freely. It also assumes that H and a co-reactant's own species don't crowd the precursor's, though in DFT's layers they do. Many windows rest on that, so a note gives rev-vdW-DF2's value with shared crowding where it differs. Each cycle has its own list of steps, whose choice can change a carbon-bearing precursor's growth hundreds of times, and decide whether there is any. A full layer can jam, since a step's products need their whole size in it, which can give a false lack of growth. Growth counts as the film's where it's near its composition, the precursor doesn't go on depositing with its residues, and no one foreign solid stays favoured, with over one atom a nm² of its foreign elements on the face, through all the doses (in unlimited growth, the precursor's) of the last cycle, or of most of the last ones where they swing. One usually is after some dose, so a real film may be impure. Growth doesn't count as self-limited where a longer dose of the precursor, or of a co-reactant with Al or Zn, was found to raise the deposit steeply, to several layers. All four functionals put every checked deposition from a halide, a carbonyl or RuO4 too far uphill, by about half of its enthalpy's mean size, so a lack of growth, or etching, may be false even where they agree. This model missed our pass mark against published processes (70% of each outcome right, and temperatures within 50 K, better than guessing their median and 75% in order). So did an earlier version, whose cases guided its changes. It ran at its own doses, on flat faces, and is fitted to no case, but wasn't built blind to any. Growth counted, self-limited or not, at any temperature that the paper tried, unless one foreign solid stayed favoured. The figures are rev-vdW-DF2's. Its new cases are too few for a pass. Of 6 processes that grew the metal, it grew it in 3, but all of those are just old cases with one more dose. In 6 that grew an oxide or a nitride, it grew no metal, but nothing else either. For 7 precursors, its temperatures of decomposition were a mean 219 K from the published ones (42% of the absolute temperature; +162 K with its sign), or 120 K (23%; +40 K) if their carbon can become graphite, against 85 K for guessing their median. Many of the published ones are only upper bounds, and one is disputed. On the old cases, which are no test of the changes, it grew the metal in 19 of the 24 that did (RPBE in 4, and rev-vdW-DF2 in 2 if every adsorbate crowds every other), and wrongly in 3 of the 11 that didn't. It was off by 78 K (16%; +58 K) in 18 lowest reported temperatures of growth, against 47 K for guessing, and by 267 K (50%; +255 K) in 8 of decomposition, or 126 K (24%; +37 K) with graphite, against 86 K. Temperatures outside 50 to 650 °C count as those ends, and without graphite 9 of the 15 precursors didn't decompose below 650 °C. Most of the processes that grew the metal burn the ligands of Ru, Rh or Ir, and none confirms the model's growth from a chloride, or of a silicide or an aluminide. The model also missed our pass mark on published processes for Co, Cu, Ni, Pt, W and four nitrides, with no silicide or aluminide among them. They were listed beforehand, but the model was then changed after runs on closely related cycles, and a few weren't calculated. In rev-vdW-DF2 it grew the metal in 13 of 15 that did (7 if every adsorbate crowds every other, and 4 in RPBE), though two of those were only a Cu precursor's own decomposition. The count stayed at 13 until more of nitrogen's steps were added, which made it 14, but that came after these results had been seen, so the gain is no test. It grew the metal in just 2 of 12 more that had been set aside as poorer tests. It grew a conducting nitride in 2 of 10 that did, and only from 450 °C. Of 28 that gave an oxide, another nitride or nothing, it wrongly grew the conductor in 11 (4 with that crowding), and nothing in 14. With O₂ or O₃ as the only co-reactant, all 12 processes of Co, Cu, Ni and W really gave oxides, but it gave the metal in 7. It was off by a mean 122 K (23% of the absolute temperature; +89 K with its sign) in 11 lowest reported temperatures of growth, most of all on the nitrides, against 79 K for guessing their median. In 11 temperatures of decomposition, many only bounds and none on Cu or Ni, it was off by 264 K (51%; +264 K), or 135 K (26%; +84 K) with graphite, against 66 K. Those figures count as 650 °C the 2 that didn't grow below that, and the 7 that didn't decompose (1 with graphite)."], "members": [{"member": "Mo((CH3)3CN)2(N(CH3)2)2", "note": "No temperature can be given in RPBE. Any metal from the precursor by itself grows at this compound face's rates, though it would soon cover the face, so such growth may be false. The precursor's carbon has no sink in the model's main runs, so any that stays shuts the face, and limits the growth by assumption. A lack of deposition by the precursor alone, or a window's upper end, is therefore no sign that it's stable. In the other limit, if its carbon can also become graphite with no barrier, which may be too easy, the precursor alone first goes on depositing at 400 °C in rev-vdW-DF2. Near or below the simulated amounts of N*, DFT's layers rebuild the face or react, so their saturation is unsure, and a real face may go on reacting.", "rev-vdW-DF2": 673.0, "r²SCAN+rVV10": 873.0, "optB88-vdW": 673.0}, {"member": "Mo(C6H6)2", "note": "No temperature can be given in RPBE. With shared crowding, 723 K. The precursor's carbon has no sink in the model's main runs, so any that stays shuts the face, and limits the growth by assumption. A lack of deposition by the precursor alone, or a window's upper end, is therefore no sign that it's stable. In the other limit, if its carbon can also become graphite with no barrier, which may be too easy, the precursor alone first goes on depositing at 475 °C in rev-vdW-DF2.", "rev-vdW-DF2": 748.0, "r²SCAN+rVV10": 823.0, "optB88-vdW": 748.0}, {"member": "Mo(CO)6", "note": "No temperature can be given in RPBE. Any metal from the precursor by itself grows at this compound face's rates, though it would soon cover the face, so such growth may be false. The precursor's carbon has no sink in the model's main runs, so any that stays shuts the face, and limits the growth by assumption. A lack of deposition by the precursor alone, or a window's upper end, is therefore no sign that it's stable. In the other limit, if its carbon can also become graphite with no barrier, which may be too easy, the precursor alone first goes on depositing at 225 °C in rev-vdW-DF2.", "rev-vdW-DF2": 498.0, "r²SCAN+rVV10": 523.0, "optB88-vdW": 498.0}, {"member": "Mo(N(CH3)2)4", "note": "No temperature can be given in RPBE. Any metal from the precursor by itself grows at this compound face's rates, though it would soon cover the face, so such growth may be false. The precursor's carbon has no sink in the model's main runs, so any that stays shuts the face, and limits the growth by assumption. A lack of deposition by the precursor alone, or a window's upper end, is therefore no sign that it's stable. In the other limit, if its carbon can also become graphite with no barrier, which may be too easy, the precursor alone first goes on depositing at 225 °C in rev-vdW-DF2.", "rev-vdW-DF2": 498.0, "r²SCAN+rVV10": 523.0, "optB88-vdW": 473.0}, {"member": "MoH2Cp2", "note": "No temperature can be given in r²SCAN+rVV10. As the precursor lands, a ligand already lets go of much of its hold on the metal, so its binding includes that, and its first barriers aren't those of the whole molecule. Whether a search finds such a form is partly chance, and can make similar precursors' binding differ by over 2 eV. The precursor's carbon has no sink in the model's main runs, so any that stays shuts the face, and limits the growth by assumption. A lack of deposition by the precursor alone, or a window's upper end, is therefore no sign that it's stable. In the other limit, if its carbon can also become graphite with no barrier, which may be too easy, the precursor alone first goes on depositing at 575 °C in rev-vdW-DF2.", "rev-vdW-DF2": 848.0, "optB88-vdW": 873.0, "RPBE": 823.0}], "agreement": {"margin": 25.0, "all methods but RPBE": {"on_each_member's_sign": {"agree": 5, "disagree": 0}, "on_each_pair's_order": {"agree": 8, "disagree": 1, "too_close_to_tell": 1}}, "all methods": {"on_each_member's_sign": {"agree": 5, "disagree": 0}, "on_each_pair's_order": {"agree": 8, "disagree": 1, "too_close_to_tell": 1}}, "optB88-vdW against rev-vdW-DF2": {"on_each_member's_sign": {"agree": 5, "disagree": 0}, "on_each_pair's_order": {"agree": 9, "disagree": 0, "too_close_to_tell": 1}, "mean_difference": 0.0, "mean_absolute_difference_as_percent_of_the_mean_size": 1.5, "mean_absolute_difference_in_changes_between_members_as_percent_of_their_mean_size": 10.5}, "r²SCAN+rVV10 against rev-vdW-DF2": {"on_each_member's_sign": {"agree": 4, "disagree": 0}, "on_each_pair's_order": {"agree": 4, "disagree": 1, "too_close_to_tell": 1}, "mean_difference": 81.2, "mean_absolute_difference_as_percent_of_the_mean_size": 13.4, "mean_absolute_difference_in_changes_between_members_as_percent_of_their_mean_size": 62.2}}}, {"quantity": "the width of the film's window of self-limited growth up to 400 °C, in K (25 for each temperature in it)", "methods_and_checks": ["Our own mean-field simulations of thermal ALD on one face of the film, every 25 °C from 50 to 650 °C, with rate constants from plane-wave DFT: rev-vdW-DF2's structures and vibrations, and each functional's single points. The model has only the film's own surface and buries free carbon only where a quantity says so, so it can miss the decomposition that ends a real window. It assumes that by-products never return, so that an uphill cycle can run, that a dose of Si or B limits itself, and that just one layer of a compound film can react in a cycle, and mixes freely. It also assumes that H and a co-reactant's own species don't crowd the precursor's, though in DFT's layers they do. Many windows rest on that, so a note gives rev-vdW-DF2's value with shared crowding where it differs. Each cycle has its own list of steps, whose choice can change a carbon-bearing precursor's growth hundreds of times, and decide whether there is any. A full layer can jam, since a step's products need their whole size in it, which can give a false lack of growth. Growth counts as the film's where it's near its composition, the precursor doesn't go on depositing with its residues, and no one foreign solid stays favoured, with over one atom a nm² of its foreign elements on the face, through all the doses (in unlimited growth, the precursor's) of the last cycle, or of most of the last ones where they swing. One usually is after some dose, so a real film may be impure. Growth doesn't count as self-limited where a longer dose of the precursor, or of a co-reactant with Al or Zn, was found to raise the deposit steeply, to several layers. All four functionals put every checked deposition from a halide, a carbonyl or RuO4 too far uphill, by about half of its enthalpy's mean size, so a lack of growth, or etching, may be false even where they agree. This model missed our pass mark against published processes (70% of each outcome right, and temperatures within 50 K, better than guessing their median and 75% in order). So did an earlier version, whose cases guided its changes. It ran at its own doses, on flat faces, and is fitted to no case, but wasn't built blind to any. Growth counted, self-limited or not, at any temperature that the paper tried, unless one foreign solid stayed favoured. The figures are rev-vdW-DF2's. Its new cases are too few for a pass. Of 6 processes that grew the metal, it grew it in 3, but all of those are just old cases with one more dose. In 6 that grew an oxide or a nitride, it grew no metal, but nothing else either. For 7 precursors, its temperatures of decomposition were a mean 219 K from the published ones (42% of the absolute temperature; +162 K with its sign), or 120 K (23%; +40 K) if their carbon can become graphite, against 85 K for guessing their median. Many of the published ones are only upper bounds, and one is disputed. On the old cases, which are no test of the changes, it grew the metal in 19 of the 24 that did (RPBE in 4, and rev-vdW-DF2 in 2 if every adsorbate crowds every other), and wrongly in 3 of the 11 that didn't. It was off by 78 K (16%; +58 K) in 18 lowest reported temperatures of growth, against 47 K for guessing, and by 267 K (50%; +255 K) in 8 of decomposition, or 126 K (24%; +37 K) with graphite, against 86 K. Temperatures outside 50 to 650 °C count as those ends, and without graphite 9 of the 15 precursors didn't decompose below 650 °C. Most of the processes that grew the metal burn the ligands of Ru, Rh or Ir, and none confirms the model's growth from a chloride, or of a silicide or an aluminide. The model also missed our pass mark on published processes for Co, Cu, Ni, Pt, W and four nitrides, with no silicide or aluminide among them. They were listed beforehand, but the model was then changed after runs on closely related cycles, and a few weren't calculated. In rev-vdW-DF2 it grew the metal in 13 of 15 that did (7 if every adsorbate crowds every other, and 4 in RPBE), though two of those were only a Cu precursor's own decomposition. The count stayed at 13 until more of nitrogen's steps were added, which made it 14, but that came after these results had been seen, so the gain is no test. It grew the metal in just 2 of 12 more that had been set aside as poorer tests. It grew a conducting nitride in 2 of 10 that did, and only from 450 °C. Of 28 that gave an oxide, another nitride or nothing, it wrongly grew the conductor in 11 (4 with that crowding), and nothing in 14. With O₂ or O₃ as the only co-reactant, all 12 processes of Co, Cu, Ni and W really gave oxides, but it gave the metal in 7. It was off by a mean 122 K (23% of the absolute temperature; +89 K with its sign) in 11 lowest reported temperatures of growth, most of all on the nitrides, against 79 K for guessing their median. In 11 temperatures of decomposition, many only bounds and none on Cu or Ni, it was off by 264 K (51%; +264 K), or 135 K (26%; +84 K) with graphite, against 66 K. Those figures count as 650 °C the 2 that didn't grow below that, and the 7 that didn't decompose (1 with graphite)."], "members": [{"member": "Mo((CH3)3CN)2(N(CH3)2)2", "note": "Any metal from the precursor by itself grows at this compound face's rates, though it would soon cover the face, so such growth may be false. The precursor's carbon has no sink in the model's main runs, so any that stays shuts the face, and limits the growth by assumption. A lack of deposition by the precursor alone, or a window's upper end, is therefore no sign that it's stable. In the other limit, if its carbon can also become graphite with no barrier, which may be too easy, the precursor alone first goes on depositing at 400 °C in rev-vdW-DF2. Near or below the simulated amounts of N*, DFT's layers rebuild the face or react, so their saturation is unsure, and a real face may go on reacting.", "rev-vdW-DF2": 0.0, "r²SCAN+rVV10": 0.0, "optB88-vdW": 0.0, "RPBE": 0.0}, {"member": "Mo(C6H6)2", "note": "The precursor's carbon has no sink in the model's main runs, so any that stays shuts the face, and limits the growth by assumption. A lack of deposition by the precursor alone, or a window's upper end, is therefore no sign that it's stable. In the other limit, if its carbon can also become graphite with no barrier, which may be too easy, the precursor alone first goes on depositing at 475 °C in rev-vdW-DF2.", "rev-vdW-DF2": 0.0, "r²SCAN+rVV10": 0.0, "optB88-vdW": 0.0, "RPBE": 0.0}, {"member": "Mo(CO)6", "note": "Any metal from the precursor by itself grows at this compound face's rates, though it would soon cover the face, so such growth may be false. The precursor's carbon has no sink in the model's main runs, so any that stays shuts the face, and limits the growth by assumption. A lack of deposition by the precursor alone, or a window's upper end, is therefore no sign that it's stable. In the other limit, if its carbon can also become graphite with no barrier, which may be too easy, the precursor alone first goes on depositing at 225 °C in rev-vdW-DF2. Growth counts as self-limited at 400 °C in r²SCAN+rVV10, though it's unlimited at a lower temperature. Only thresholds tell the two apart, so it may still rise in step with the dose. In rev-vdW-DF2 at 400 °C a dose converts or removes nearly all of the main solid in the one layer within reach, so with a deeper reach it might go on.", "rev-vdW-DF2": 0.0, "r²SCAN+rVV10": 0.0, "optB88-vdW": 0.0, "RPBE": 0.0}, {"member": "Mo(N(CH3)2)4", "note": "Any metal from the precursor by itself grows at this compound face's rates, though it would soon cover the face, so such growth may be false. The precursor's carbon has no sink in the model's main runs, so any that stays shuts the face, and limits the growth by assumption. A lack of deposition by the precursor alone, or a window's upper end, is therefore no sign that it's stable. In the other limit, if its carbon can also become graphite with no barrier, which may be too easy, the precursor alone first goes on depositing at 225 °C in rev-vdW-DF2. Only thresholds tell the two apart, so it may still rise in step with the dose.", "rev-vdW-DF2": 0.0, "r²SCAN+rVV10": 0.0, "optB88-vdW": 0.0, "RPBE": 0.0}, {"member": "Mo(PF3)6", "rev-vdW-DF2": 0.0, "r²SCAN+rVV10": 0.0, "optB88-vdW": 0.0, "RPBE": 0.0}, {"member": "MoBr4", "note": "Any metal from the precursor by itself grows at this compound face's rates, though it would soon cover the face, so such growth may be false. MoBr3 leaves as fast as its vapour pressure in the model allows at 400 and 500 °C in r²SCAN+rVV10. That rate is an upper bound, and the pressure can be several powers of ten off, so any etching, onset or end of growth there is unsure. Growth counts as self-limited at 500 and 550 to 575 °C in rev-vdW-DF2, though it's unlimited at a lower temperature. Only thresholds tell the two apart, so it may still rise in step with the dose.", "rev-vdW-DF2": 0.0, "r²SCAN+rVV10": 0.0, "optB88-vdW": 0.0}, {"member": "MoCl4", "note": "With shared crowding, 0 K. That rate is an upper bound, and the pressure can be several powers of ten off, so any etching, onset or end of growth there is unsure. In rev-vdW-DF2 at 275 to 400 °C a dose converts or removes nearly all of the main solid in the one layer within reach, so with a deeper reach it might go on."}, {"member": "MoCl5", "note": "With shared crowding, 25 K. At 375 °C rev-vdW-DF2 favours solid MoCl2 after MoCl5, by 0.45 eV an atom. The model keeps such atoms on top, for another dose to remove, so a real film may be less pure, or that solid. MoCl4 leaves as fast as its vapour pressure in the model allows at 50 to 75 °C in optB88-vdW. That rate is an upper bound, and the pressure can be several powers of ten off, so any etching, onset or end of growth there is unsure. Up to 400 °C the film is etched as MoCl4 in only some functionals (375 to 400 °C in RPBE), so that may be their error.", "r²SCAN+rVV10": 0.0, "RPBE": 0.0}, {"member": "MoF5", "note": "Any metal from the precursor by itself grows at this compound face's rates, though it would soon cover the face, so such growth may be false. That rate is an upper bound, and the pressure can be several powers of ten off, so any etching, onset or end of growth there is unsure. In rev-vdW-DF2 at 175 to 400 °C a dose converts or removes nearly all of the main solid in the one layer within reach, so with a deeper reach it might go on.", "RPBE": 175.0}, {"member": "MoF6", "note": "The model keeps such atoms on top, for another dose to remove, so a real film may be less pure, or that solid. That rate is an upper bound, and the pressure can be several powers of ten off, so any etching, onset or end of growth there is unsure. Such swings need the model's uniform layer, and may not be real. Near or below the simulated amounts of F*, DFT's layers rebuild the face or react, so their saturation is unsure, and a real face may go on reacting.", "r²SCAN+rVV10": 175.0}, {"member": "MoH2Cp2", "note": "As the precursor lands, a ligand already lets go of much of its hold on the metal, so its binding includes that, and its first barriers aren't those of the whole molecule. Whether a search finds such a form is partly chance, and can make similar precursors' binding differ by over 2 eV. The precursor's carbon has no sink in the model's main runs, so any that stays shuts the face, and limits the growth by assumption. A lack of deposition by the precursor alone, or a window's upper end, is therefore no sign that it's stable. In the other limit, if its carbon can also become graphite with no barrier, which may be too easy, the precursor alone first goes on depositing at 575 °C in rev-vdW-DF2.", "rev-vdW-DF2": 0.0, "r²SCAN+rVV10": 0.0, "optB88-vdW": 0.0, "RPBE": 0.0}, {"member": "MoI4", "note": "Any metal from the precursor by itself grows at this compound face's rates, though it would soon cover the face, so such growth may be false. MoI3 leaves as fast as its vapour pressure in the model allows at 400 to 475 °C in rev-vdW-DF2; 425 to 575 °C in r²SCAN+rVV10; 425 to 500 °C in optB88-vdW. That rate is an upper bound, and the pressure can be several powers of ten off, so any etching, onset or end of growth there is unsure. In rev-vdW-DF2 MoI4's dose is over 10,000 times its vapour pressure at 50 to 75 °C, so it would probably just condense there. The model doesn't let it, so any growth there may be false.", "rev-vdW-DF2": 0.0, "r²SCAN+rVV10": 0.0, "optB88-vdW": 0.0}, {"member": "MoO2Br2", "note": "MoO2Br or SiO leaves as fast as its vapour pressure in the model allows at 550 to 650 °C in rev-vdW-DF2; 500 and 550 to 650 °C in optB88-vdW; 425 to 550 °C in RPBE. That rate is an upper bound, and the pressure can be several powers of ten off, so any etching, onset or end of growth there is unsure.", "rev-vdW-DF2": 0.0, "r²SCAN+rVV10": 0.0, "optB88-vdW": 0.0, "RPBE": 0.0}, {"member": "MoO2Cl2", "note": "SiO leaves as fast as its vapour pressure in the model allows at 550 to 650 °C in rev-vdW-DF2; 550 to 650 °C in optB88-vdW; 425 to 550 °C in RPBE. That rate is an upper bound, and the pressure can be several powers of ten off, so any etching, onset or end of growth there is unsure. At 400 °C in RPBE the cycles don't settle, but swing, and their mean is given. Such swings need the model's uniform layer, and may not be real.", "rev-vdW-DF2": 0.0, "r²SCAN+rVV10": 0.0, "optB88-vdW": 0.0, "RPBE": 0.0}, {"member": "MoOCl4", "note": "MoOCl3 or SiO leaves as fast as its vapour pressure in the model allows at 550 to 650 °C in rev-vdW-DF2; 50 and 550 to 650 °C in optB88-vdW; 425 to 525 °C in RPBE. That rate is an upper bound, and the pressure can be several powers of ten off, so any etching, onset or end of growth there is unsure.", "rev-vdW-DF2": 0.0, "r²SCAN+rVV10": 0.0, "optB88-vdW": 0.0, "RPBE": 0.0}]}]}